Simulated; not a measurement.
{"title": "Electromigration barriers: the Nb vacancy in Al3Nb", "crystal": {"formula": "Al3Nb", "structure": "D022", "space group": "I4/mmm (139)", "r²SCAN conventional cell's edges in Å, and its angles": [3.834, 3.834, 8.579, 90.0, 90.0, 90.0]}, "method": "Plane-wave PAW DFT in our DFT code, in a periodic cell of 108 sites, at the perfect crystal's lattice at 0 K, with no spin–orbit coupling or zero-point energy. The learned potential PET-MAD proposed the starting structures, and gives none of the values. Structures and vibrations are r²SCAN's, without spin, with 0.25 eV of Gaussian smearing and k-points about 0.24 Å⁻¹ apart. Energies are single points on an interpolated mesh that is three times as fine, extrapolated from 0.15 eV of smearing to none, each with a search for lower electronic and magnetic states at 0.39 Å⁻¹. PBEsol and RPBE take those structures, scaled to their own volumes of the crystal. The smooth cutoff's middle is 360 eV in r²SCAN and 360 eV in the others. Each energy is corrected to zero pressure, by r²SCAN's stress and bulk modulus.", "lab_check": "This method missed its lab check. The main method differed from the measured values of 12 energies of vacancies' formation and migration by 12% on average; 5 elements' activation energies of self-diffusion by 3% on average; 5 elements' diffusion coefficients at high temperatures by a factor of 6.9 on average (all too low); 7 tracers' activation energies in compounds by 27% on average (5 too high); and 4 tracers' diffusion coefficients in compounds by a factor of 110 on average (all too low). Those are in Al, Co, Cu, Mo, MoSi2, Ni2Si, Ni3Al, NiAl, TiAl and W, and we found no firm value for Ru, Rh or Ir. Only the compounds' tracers were outside our limits. Compounds were taken as exactly stoichiometric, though a slight excess of one element can move their energies by more than these misses.", "our_tests": "In r²SCAN, in five or six crystals of high symmetry, cells of over twice the size moved 24 single defects' formation energies by 2% on average (0.13 eV at most), and 10 vacancies' barriers by 2% (0.08 eV). One of those cells' 9 searches for an interstitial missed its lowest form, by 0.2 eV. Denser k-points moved such energies by under 1% on average, and prefactors by up to threefold. A second search, on another potential, repeated 20 of 20 defects' barriers, and VASP's single points differed on 13 by under 1% on average (0.04 eV at most). A search can still miss a lower form or route. ", "about": "As this defect travels it carries 1 Nb atom the other way. A migration barrier is the highest saddle of the lowest route found on which the defect advances without end, over the lowest form that has the same atoms, which needn't lie on that route. How much it carries depends on its number too, so the activation energy adds its formation energy, with atoms taken from or given to the bulk. That is an effective energy at 300 °C, with the chemical potentials that the bulk's single defects set at the exact composition. Rates are from classical harmonic transition-state theory, with the forms in equilibrium with each other, and are poor for barriers under about 0.15 eV. All methods use r²SCAN's vibrations of all the free atoms, in which any mode under 1.0 THz counts as that, but for a saddle's unstable one. Diffusion is that of a walk on the listed hops. A hop with no prefactor of its own takes that of r²SCAN's limiting one, and a form with no vibrations of its own takes the entropy of r²SCAN's lowest. The walk's count of parallel paths can be threefold off. The temperatures stand for a working chip, an accelerated test and the hottest step in making its wiring, at zero pressure. The current's force isn't calculated here. Lengths are in Å, volumes in Å³, charges in e and moments in μB. Bader charges are rough, and are left out where the program found their basins unstable.", "search": {"about": "The potential tried hops of near atoms of either element into an empty site, and of two in a chain where one alone fell back. The defect had to stay within about 5 Å across, with at most three further misplaced atoms or empty sites. It sought no saddle over 7 eV. r²SCAN screened the likely hops by single points, and refined the lowest routes by climbing-image elastic bands.", "on the potential": {"forms": 21, "elastic bands": 61}, "in r²SCAN": {"single points": 12, "relaxations": 3, "elastic bands": 2}}, "effective formation energy of its lowest form, eV": {"r²SCAN": 1.87, "PBEsol": 1.74, "RPBE": 1.62, "spread": "0.24 eV, or 14% of their mean size"}, "supercell": [[0.0, -11.5036, 0.0], [-11.5036, 0.0, 0.0], [5.7518, -5.7518, -12.8679]], "perfect crystal, in r²SCAN": {"Al": {"mean Bader charge": 0.19, "mean Bader volume": 14.07}, "Nb": {"mean Bader charge": -0.58, "mean Bader volume": 20.8}}, "forms, with energies over each method's lowest": [{"form": 1, "energy, eV": {"r²SCAN": 0.0, "PBEsol": 0.0, "RPBE": 0.0}, "in r²SCAN": {"parts": [{"part": "Nb vacancy", "neighbours": {"Al": "4 at 2.59, 8 at 2.90"}, "neighbours in the perfect cell": {"Al": "4 at 2.71, 8 at 2.88"}, "neighbours' mean Bader charges": {"Al": 0.07}}], "structure": {"elements, in order": "Al81Nb26", "positions": [[-3.8347, -11.5036, -4.3546], [-1.9016, -11.5036, -6.42], [-3.8345, -9.5705, -6.4199], [0.0024, -11.5036, -4.3], [1.9172, -11.5036, -6.4219], [0.0001, -9.5795, -6.4459], [-7.6718, -11.5036, -4.2999], [-5.7677, -11.5035, -6.4198], [-7.6693, -9.5794, -6.4458], [-5.7543, -9.5839, 0.0021], [-3.8346, -9.5898, -2.144], [-5.7484, -7.6657, -2.1447], [-3.8347, -7.6665, -4.3], [-1.9105, -7.6689, -6.4458], [-3.8347, -5.7517, -6.4219], [-1.9148, -9.5839, 0.0021], [0.0033, -9.5899, -2.1447], [-1.9208, -7.6657, -2.1447], [-0.0026, -7.6716, -4.2914], [1.9172, -7.6702, -6.4363], [-0.0011, -5.7518, -6.4362], [-9.5864, -9.589, 0.0105], [-7.6726, -9.5898, -2.1446], [-9.5865, -7.6657, -2.1453], [-7.6667, -7.6716, -4.2914], [-5.7587, -7.6689, -6.4458], [-7.668, -5.7518, -6.4362], [-2.0021, -13.3362, -8.5788], [0.0002, -13.4277, -10.7115], [-1.9015, -11.5037, -10.7373], [-5.7493, -5.7519, 0.0106], [-3.8346, -5.7519, -2.1447], [-5.7484, -3.8381, -2.1447], [-3.8346, -3.8372, -4.2998], [-1.9104, -3.8347, -6.4459], [-3.8346, -13.4369, -6.42], [1.9175, -13.4282, -8.5786], [3.8344, -13.4276, -10.7115], [1.9173, -11.5036, -10.7355], [-1.9199, -5.7519, 0.0105], [0.0033, -5.7518, -2.1453], [-1.9209, -3.838, -2.1447], [-0.0026, -3.8321, -4.2915], [1.9173, -3.8334, -6.4362], [0.0001, -13.4277, -6.4459], [-5.6668, -13.3358, -8.5788], [-3.8345, -13.4369, -10.7375], [-5.7676, -11.5036, -10.7375], [-9.5863, -5.7519, 0.0652], [-7.6726, -5.7519, -2.1453], [-9.5864, -3.8381, -2.1454], [-7.6667, -3.8321, -4.2915], [-5.7587, -3.8347, -6.4459], [-7.6692, -13.4276, -6.4458], [-2.0022, -9.6712, -8.5787], [0.0001, -9.5795, -10.7115], [-1.9104, -7.6688, -10.7115], [-5.7543, -1.9198, 0.0021], [-3.8347, -1.9138, -2.1441], [-5.7485, -11.5036, -2.144], [1.9172, -9.5788, -8.5788], [3.8345, -9.5795, -10.7115], [1.9173, -7.6702, -10.7211], [-1.9148, -1.9198, 0.0021], [0.0033, -1.914, -2.1447], [-1.9208, -11.5037, -2.1441], [-5.6666, -9.6709, -8.5785], [-3.8345, -9.5704, -10.7374], [-5.7586, -7.6689, -10.7115], [-9.5864, -1.9148, 0.0106], [-7.6726, -1.914, -2.1447], [-9.5864, -11.5037, -2.1447], [-1.9097, -5.7516, -8.5786], [-0.001, -5.7518, -10.7211], [-1.9103, -15.3383, -10.7116], [1.9175, -5.7518, -8.5786], [3.8356, -5.7518, -10.7211], [1.9173, -15.337, -10.721], [-5.7593, -5.7518, -8.5787], [-3.8345, -5.7518, -10.7355], [-5.7587, -15.3383, -10.7115], [-0.0021, -11.5036, -8.5786], [3.8368, -11.5033, -8.5787], [-5.7469, -9.5914, -4.2992], [-3.8344, -7.6709, -8.5787], [-1.9225, -9.5915, -4.2993], [-0.0089, -7.6779, -8.5787], [1.9171, -9.5838, -4.284], [3.8436, -7.678, -8.5787], [-7.6742, -7.6641, 0.0099], [-5.7545, -5.7518, -4.284], [-3.8346, -3.8324, -8.5787], [-3.8346, -7.6717, -0.0054], [-1.9149, -5.7518, -4.284], [-0.0087, -3.8255, -8.5786], [0.0051, -7.664, 0.0099], [1.9171, -5.7519, -4.2871], [3.8436, -3.8255, -8.5787], [-7.6742, -3.8397, 0.0099], [-5.7468, -1.9122, -4.2994], [-3.8346, -3.8321, -0.0054], [-1.9225, -1.9122, -4.2994], [0.0051, -3.8397, 0.0099], [1.9171, -1.9199, -4.284], [-7.6665, -0.0001, -0.0054], [-3.8346, -0.0001, -0.0023], [-0.0026, -0.0001, -0.0054]]}}}, {"form": 2, "energy, eV": {"r²SCAN": 3.93, "PBEsol": 3.73, "RPBE": 3.6}, "in r²SCAN": {"parts": ["Nb vacancy", "Al on Nb's site", {"part": "Nb on Al's site", "site's multiplicity and symmetry": "2, 4/mmm"}], "the parts' distances from each other, from an antisite's lattice site": [3.83, 2.71, 2.71]}}], "hops, with energies likewise": [{"hop": 1, "from form": 2, "to form": 2, "moves": ["Al goes 2.31 Å along about ⟨110⟩, from Nb's site to Al's site", "Al goes 2.31 Å along about ⟨1-10⟩, from Al's site to Nb's site"], "saddle, eV": {"r²SCAN": 4.36, "PBEsol": 4.05, "RPBE": 3.92}}, {"hop": 2, "from form": 1, "to form": 2, "moves": ["Al goes 2.73 Å along about ⟨1-10⟩, from Al's site to Nb's site", "Nb goes 2.45 Å along about ⟨110⟩, from Nb's site to Al's site"], "saddle, eV": {"r²SCAN": 4.62, "PBEsol": 4.36, "RPBE": 4.18}, "r²SCAN Vineyard prefactor from form 1, THz": 370.0}], "directions": {"in the basal plane": {"the hops in one period of r²SCAN's route, each in some orientation and sense": [2, 1, 2], "limiting hop": {"r²SCAN": 2, "PBEsol": 2, "RPBE": 2}, "migration barrier, eV": {"r²SCAN": 4.62, "PBEsol": 4.36, "RPBE": 4.18, "spread": "0.45 eV, or 10% of their mean size"}, "activation energy, with its formation, eV": {"r²SCAN": 6.49, "PBEsol": 6.1, "RPBE": 5.8, "spread": "0.69 eV, or 11% of their mean size"}, "r²SCAN migration volume": 3.3, "rates": {"r²SCAN unstable mode, i THz": 1.9, "r²SCAN Vineyard prefactor from form 1, in the fixed cell, THz": 370.0, "prefactor with thermal expansion, as used, THz": 950.0, "log10 of the passages over one such saddle each way, per second, over the number of defects in the lowest form": {"100 °C": {"r²SCAN": -47.4, "PBEsol": -43.9, "RPBE": -41.4, "spread": 6.0}, "300 °C": {"r²SCAN": -25.7, "PBEsol": -23.4, "RPBE": -21.8, "spread": 3.9}, "400 °C": {"r²SCAN": -19.6, "PBEsol": -17.7, "RPBE": -16.3, "spread": 3.3}}}, "log10 of the defect's own diffusion coefficient at 300 °C, in cm²/s": {"r²SCAN": -40.5, "PBEsol": -38.2, "RPBE": -36.6}, "limiting saddle, in r²SCAN": {"moving atoms": [{"element": "Al", "off the straight line": 0.12, "neighbours": {"Nb": "1 at 2.69", "Al": "1 at 2.70, 1 at 2.75, 2 at 2.77, 2 at 2.87, 1 at 2.92, 2 at 3.00, 2 at 3.07"}, "Bader charge": 0.33, "Bader volume": 14.9}, {"element": "Nb", "off the straight line": 0.09, "neighbours": {"Al": "2 at 2.64, 3 at 2.68, 1 at 2.89, 1 at 2.93", "Nb": "1 at 3.06"}, "Bader charge": -0.78, "Bader volume": 24.7}], "structure": {"elements, in order": "Al81Nb26", "positions": [[-3.8528, -11.5054, -4.3144], [-1.9124, -11.489, -6.3058], [-3.8441, -9.5549, -6.4335], [0.0023, -11.5116, -4.2509], [1.9274, -11.5093, -6.4241], [0.0007, -9.5563, -6.4316], [-7.6697, -11.5058, -4.3043], [-5.752, -11.5166, -6.4473], [-7.6673, -9.5833, -6.4666], [-5.7539, -9.6037, -0.0038], [-3.8395, -9.5952, -2.1484], [-5.7511, -7.6726, -2.1612], [-3.8389, -7.6665, -4.3058], [-1.9114, -7.6649, -6.4625], [-3.8242, -5.742, -6.4341], [-1.9186, -9.587, 0.0108], [0.0006, -9.5917, -2.1375], [-1.9174, -7.6693, -2.1436], [-0.0031, -7.666, -4.2991], [1.9289, -7.6665, -6.4481], [0.0031, -5.7494, -6.4219], [-9.587, -9.5967, 0.0113], [-7.6732, -9.5954, -2.1521], [-9.5935, -7.6716, -2.1475], [-7.6714, -7.6815, -4.3035], [-5.7519, -7.6685, -6.4513], [-7.6625, -5.7585, -6.4377], [-3.649, -11.7437, -8.5787], [0.0412, -13.4814, -10.8248], [-1.9124, -11.489, -10.8515], [-5.7495, -5.7598, -0.0385], [-3.8341, -5.7572, -2.1555], [-5.7512, -3.8399, -2.1519], [-3.8352, -3.8449, -4.3007], [-1.9005, -3.8069, -6.4979], [-3.8234, -13.4692, -6.4234], [1.7515, -13.3044, -8.5787], [3.8165, -13.4252, -10.695], [1.9273, -11.5093, -10.7332], [-1.9179, -5.754, 0.0149], [-0.0009, -5.7573, -2.1437], [-1.9214, -3.8437, -2.1373], [-0.0022, -3.8519, -4.2856], [1.9329, -3.862, -6.4445], [0.0412, -13.4814, -6.3326], [-5.7729, -13.4124, -8.5786], [-3.8234, -13.4692, -10.7339], [-5.7519, -11.5166, -10.71], [-9.6045, -5.7536, 0.025], [-7.6753, -5.7568, -2.1586], [-9.5913, -3.8434, -2.141], [-7.6704, -3.8352, -4.3002], [-5.7652, -3.8382, -6.4478], [-7.6871, -13.4252, -6.4623], [-1.7676, -9.733, -8.5787], [0.0007, -9.5563, -10.7258], [-1.9115, -7.6649, -10.6948], [-5.7549, -1.9142, 0.0097], [-3.8417, -1.9198, -2.1419], [-5.7527, -11.5091, -2.1457], [1.8323, -9.6566, -8.5787], [3.8363, -9.5833, -10.6907], [1.929, -7.6665, -10.7093], [-1.9196, -1.9297, 0.014], [0.0007, -1.9208, -2.1282], [-1.9235, -11.5086, -2.1308], [-5.6978, -9.6567, -8.5787], [-3.8442, -9.5549, -10.7238], [-5.7519, -7.6685, -10.706], [-9.5907, -1.9147, 0.0165], [-7.6691, -1.9175, -2.1458], [-9.5859, -11.509, -2.1339], [-1.9104, -5.7213, -8.5787], [0.0032, -5.7495, -10.7354], [-1.9004, -15.3105, -10.6594], [1.9364, -5.7615, -8.5787], [3.8411, -5.7585, -10.7197], [1.9329, -15.3655, -10.7128], [-5.7483, -5.7495, -8.5786], [-3.8243, -5.742, -10.7232], [-5.7652, -15.3418, -10.7095], [-1.0769, -12.5375, -8.5787], [3.8002, -11.4962, -8.5787], [-5.7535, -9.5887, -4.2978], [-3.8088, -7.6883, -8.5787], [-1.9235, -9.5927, -4.3082], [0.0143, -7.6537, -8.5787], [1.9023, -9.5991, -4.3115], [3.8424, -7.6839, -8.5787], [-7.6799, -7.6743, -0.005], [-5.7574, -5.7543, -4.288], [-3.8352, -3.806, -8.5787], [-3.8339, -7.6712, -0.0059], [-1.9209, -5.7562, -4.2778], [0.0486, -3.8816, -8.5787], [0.0005, -7.6716, 0.0076], [1.925, -5.7602, -4.271], [3.813, -3.8191, -8.5787], [-7.6753, -3.8409, 0.0188], [-5.7514, -1.9198, -4.297], [-3.8494, -3.8473, 0.0221], [-1.9281, -1.9225, -4.2844], [-0.0017, -3.8369, 0.0084], [1.9179, -1.9194, -4.2835], [-7.6727, -0.0044, -0.0116], [-3.8268, -0.0084, -0.0184], [-0.0056, -0.0025, -0.0014]]}}}, "along c": "The search found no route that advances without end."}, "for reference, copper's vacancy, calculated alike": {"migration barrier, eV": {"r²SCAN": 0.81, "PBEsol": 0.82, "RPBE": 0.69}, "activation energy, with its formation, eV": {"r²SCAN": 1.96, "PBEsol": 2.07, "RPBE": 1.68}}, "run_times": ["r²SCAN relaxation of the crystal, and its stresses in each functional, in our DFT code (4 atoms): 45 s on 16 vCPUs (AMD EPYC).", "r²SCAN relaxation in our DFT code, 3 runs (107 to 108 atoms): 7 to 92 s each on 16 vCPUs (AMD EPYC).", "r²SCAN single point, with a search for lower electronic states, in our DFT code (108 atoms): 205 s on 16 vCPUs (AMD EPYC).", "PBEsol single point, with a search for lower electronic states, in our DFT code, 4 runs (107 to 108 atoms): 14 to 23 s each on one H200.", "RPBE single point, with a search for lower electronic states, in our DFT code, 5 runs (107 to 108 atoms): 13 to 26 s each on one H200.", "r²SCAN vibrations in our DFT code, 4 runs (107 to 108 atoms): 10 to 190 s each on one H200.", "search for forms and paths on a learned potential (107 atoms): 573 s on 16 vCPUs (Intel Xeon).", "r²SCAN single points on proposed structures in our DFT code, 2 runs (107 atoms): 114 to 139 s each on 16 vCPUs (AMD EPYC).", "r²SCAN relaxation in our DFT code (107 atoms): 9 s on one H200.", "r²SCAN climbing-image elastic band in our DFT code, 2 runs (107 atoms): 281 to 485 s each on 16 vCPUs (AMD EPYC).", "r²SCAN single point, with a search for lower electronic states, in our DFT code, 4 runs (107 atoms): 16 to 22 s each on one H200.", "PBEsol single point, with a search for lower electronic states, in our DFT code (107 atoms): 17 s on one H100."]}